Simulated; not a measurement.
{"series": "Reactions with BCl3 in the gas: exchange of ligands, by its B–Cl, at a precursor's CH2CHCH2", "what_changes": "the precursor, which may be a fragment of one or the product of its earlier exchanges, and may never have been made", "about": "These values are gathered from the members' own records, and the series may have further members that aren't given here. A pair of members is compared in the methods that have both. The methods disagree on it if two put it in opposite orders, each by more than any stated margin, and it's otherwise too close to tell if one is within that margin. Signs are counted likewise. A percentage is null where the mean size is within the margin. Agreement between methods doesn't show that they're right.", "quantities": [{"quantity": "the reaction's enthalpy at 298 K, in kJ/mol", "methods_and_checks": ["Single points in def2-TZVPD in PySCF, on ωB97X-D3(BJ) structures (or in a few cases ωB97X-V's) that the learned potential OrbMol-v2 proposed, with harmonic thermal terms. Each is one reaction of free molecules in the gas, which was listed by rule, and the pair may react faster in another way. Against measurements on small molecules, ωB97M-V missed three of our five marks. Its reaction enthalpies are off by 7 kJ/mol on average (8%) in 27 cases with no transition metal, which passed, and by 20 (24%) in 14 with one, which missed. Its 16 rates of abstraction are off threefold on average, which passed. Its 12 other rates are off twentyfold, and their changes between like cases by 106%, which missed. The worst are its only two of transition metals: Ti(NMe2)4 with NH3 is ten million times too slow, for no known reason, and Fe(CO)4 with H2, which changes spin, 20,000 times too fast. Its 20 activation energies are off by 7 kJ/mol (42%), which missed. In that order CCSD(T), which lacks that Ti case, is off by 6%, 16%, elevenfold, eightfold and 21%. Four more cases have no calculated rate. Nearly all the rates are of silanes and germanes, and none is of Mo, W, Ru, Rh or Ir, nor of an exchange between centres, a silylation, an addition to an oxo or a transfer of O."], "members": [{"member": "Co(CH2CHCH2)(CO)3 + BCl3 → CoCl(CO)3 + BCl2CH2CHCH2 (CoCl(CO)3 as a triplet)", "note": "Its own record has doubts.", "ωB97M-V": -24.2, "PW6B95-D3(BJ)": -12.9, "PBE0-D3(BJ)": -3.6, "r²SCAN-D4": 58.4}, {"member": "Mo(CH2CHCH2)Cp(CO)2 + BCl3 → MoCpCl(CO)2 + BCl2CH2CHCH2 (Cp is cyclopentadienyl, C5H5)", "ωB97M-V": 73.2, "PW6B95-D3(BJ)": 81.8, "PBE0-D3(BJ)": 86.3, "r²SCAN-D4": 82.0}, {"member": "Ni(CH2CHCH2)Cp + BCl3 → NiCpCl + BCl2CH2CHCH2 (Cp is cyclopentadienyl, C5H5) (NiCpCl as a triplet)", "note": "Its own record has doubts.", "ωB97M-V": -16.5, "PW6B95-D3(BJ)": -13.8, "PBE0-D3(BJ)": -15.4, "r²SCAN-D4": 28.5}, {"member": "Rh(CH2CHCH2)3 + BCl3 → Rh(CH2CHCH2)2Cl + BCl2CH2CHCH2", "note": "Its own record has doubts.", "ωB97M-V": 15.9, "PW6B95-D3(BJ)": 16.4, "PBE0-D3(BJ)": 19.0, "r²SCAN-D4": 24.6}], "agreement": {"margin": 4.0, "all methods": {"on_each_member's_sign": {"agree": 2, "disagree": 2}, "on_each_pair's_order": {"agree": 3, "disagree": 2, "too_close_to_tell": 1}}, "PW6B95-D3(BJ) against ωB97M-V": {"on_each_member's_sign": {"agree": 4, "disagree": 0}, "on_each_pair's_order": {"agree": 5, "disagree": 0, "too_close_to_tell": 1}, "mean_difference": 5.77, "mean_absolute_difference_as_percent_of_the_mean_size": 17.8, "mean_absolute_difference_in_changes_between_members_as_percent_of_their_mean_size": 11.8}, "PBE0-D3(BJ) against ωB97M-V": {"on_each_member's_sign": {"agree": 3, "disagree": 0, "too_close_to_tell": 1}, "on_each_pair's_order": {"agree": 5, "disagree": 1}, "mean_difference": 9.47, "mean_absolute_difference_as_percent_of_the_mean_size": 29.2, "mean_absolute_difference_in_changes_between_members_as_percent_of_their_mean_size": 21.1}, "r²SCAN-D4 against ωB97M-V": {"on_each_member's_sign": {"agree": 2, "disagree": 2}, "on_each_pair's_order": {"agree": 3, "disagree": 2, "too_close_to_tell": 1}, "mean_difference": 36.3, "mean_absolute_difference_as_percent_of_the_mean_size": 111.8, "mean_absolute_difference_in_changes_between_members_as_percent_of_their_mean_size": 79.5}}}, {"quantity": "the enthalpy of the fastest path's highest saddle over the free reactants at 298 K, in kJ/mol", "methods_and_checks": ["Single points in def2-TZVPD in PySCF, on ωB97X-D3(BJ) structures (or in a few cases ωB97X-V's) that the learned potential OrbMol-v2 proposed, with harmonic thermal terms. Each is one reaction of free molecules in the gas, which was listed by rule, and the pair may react faster in another way. Against measurements on small molecules, ωB97M-V missed three of our five marks. Its reaction enthalpies are off by 7 kJ/mol on average (8%) in 27 cases with no transition metal, which passed, and by 20 (24%) in 14 with one, which missed. Its 16 rates of abstraction are off threefold on average, which passed. Its 12 other rates are off twentyfold, and their changes between like cases by 106%, which missed. The worst are its only two of transition metals: Ti(NMe2)4 with NH3 is ten million times too slow, for no known reason, and Fe(CO)4 with H2, which changes spin, 20,000 times too fast. Its 20 activation energies are off by 7 kJ/mol (42%), which missed. In that order CCSD(T), which lacks that Ti case, is off by 6%, 16%, elevenfold, eightfold and 21%. Four more cases have no calculated rate. Nearly all the rates are of silanes and germanes, and none is of Mo, W, Ru, Rh or Ir, nor of an exchange between centres, a silylation, an addition to an oxo or a transfer of O."], "members": [{"member": "Co(CH2CHCH2)(CO)3 + BCl3 → CoCl(CO)3 + BCl2CH2CHCH2 (CoCl(CO)3 as a triplet)", "note": "Its own record has doubts.", "ωB97M-V": 63.6, "PW6B95-D3(BJ)": 68.3, "PBE0-D3(BJ)": 69.9, "r²SCAN-D4": 99.5}, {"member": "Mo(CH2CHCH2)Cp(CO)2 + BCl3 → MoCpCl(CO)2 + BCl2CH2CHCH2 (Cp is cyclopentadienyl, C5H5)", "ωB97M-V": 43.6, "PW6B95-D3(BJ)": 52.8, "PBE0-D3(BJ)": 51.1, "r²SCAN-D4": 58.2}, {"member": "Ni(CH2CHCH2)Cp + BCl3 → NiCpCl + BCl2CH2CHCH2 (Cp is cyclopentadienyl, C5H5) (NiCpCl as a triplet)", "note": "Its own record has doubts.", "ωB97M-V": 30.3, "PW6B95-D3(BJ)": 33.9, "PBE0-D3(BJ)": 27.1, "r²SCAN-D4": 48.3}, {"member": "Rh(CH2CHCH2)3 + BCl3 → Rh(CH2CHCH2)2Cl + BCl2CH2CHCH2", "note": "Its own record has doubts.", "ωB97M-V": -16.7, "PW6B95-D3(BJ)": -11.4, "PBE0-D3(BJ)": -15.5, "r²SCAN-D4": -5.2}], "agreement": {"margin": 4.0, "all methods": {"on_each_member's_sign": {"agree": 4, "disagree": 0}, "on_each_pair's_order": {"agree": 6, "disagree": 0}}, "PW6B95-D3(BJ) against ωB97M-V": {"on_each_member's_sign": {"agree": 4, "disagree": 0}, "on_each_pair's_order": {"agree": 6, "disagree": 0}, "mean_difference": 5.7, "mean_absolute_difference_as_percent_of_the_mean_size": 14.8, "mean_absolute_difference_in_changes_between_members_as_percent_of_their_mean_size": 6.8}, "PBE0-D3(BJ) against ωB97M-V": {"on_each_member's_sign": {"agree": 4, "disagree": 0}, "on_each_pair's_order": {"agree": 6, "disagree": 0}, "mean_difference": 2.95, "mean_absolute_difference_as_percent_of_the_mean_size": 11.8, "mean_absolute_difference_in_changes_between_members_as_percent_of_their_mean_size": 14.6}, "r²SCAN-D4 against ωB97M-V": {"on_each_member's_sign": {"agree": 4, "disagree": 0}, "on_each_pair's_order": {"agree": 6, "disagree": 0}, "mean_difference": 20.0, "mean_absolute_difference_as_percent_of_the_mean_size": 51.9, "mean_absolute_difference_in_changes_between_members_as_percent_of_their_mean_size": 30.1}}}]}